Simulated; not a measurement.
{"material": "Pm-3m NbO(100) on Fd-3m Si(100)", "family": "metals on semiconductors and insulators", "design": {"substrate": "Si", "film": "NbO", "fit": 1}, "method": "One abrupt interface between two stoichiometric slabs in vacuum, at 0 K, with the film strained to the substrate. Indices are on the axes of each space group's standard setting. Each crystal was relaxed beforehand in r²SCAN+rVV10 in VASP. The learned potential PET-MAD ranked its faces and endings, and with D3 chose the arrangement, and but for magnetic metals and some other magnets set the film's thinning and inner displacements and each slab's far face, which DFT holds as they are. r²SCAN+rVV10 in our DFT code (PAW, 480 eV, dipole correction) relaxed up to 6 Å on each side of the interface, and the same atoms of each slab alone, for up to three pairs of endings. The values are those of the pair with the highest work of separation less the cost of its two cuts, which is the potential's less what the bare slabs gain in DFT. Band edges are those of the unstrained bulk crystals in HSE06, plus any spin–orbit shift from r²SCAN in VASP, lined up by the atoms' potentials in each slab's middle, and followed to the interface along any field there.", "check_against_measurements": {"summary": "The barriers were compared with published measurements on 249 pairs, whatever face was measured and with a pair's two barriers related by its measured gap, and were 0.45 eV off for electrons and 0.53 for holes (root mean square), with the largest misses on wide gaps. Their differences between two substrates under one metal beat predicting none, though for electrons only narrowly without the gaps of over 5 eV, but those between two metals on one substrate didn't: they were 0.44 eV off against 0.38, though 70% of those measured at 0.2 eV or more had the right sign. The works were compared with those of 62 pairs, mostly from liquid drops on ceramics or glass and then raised by 28% (the median by which the solid metals' calculated surface energies exceed their liquids' measured surface tensions), and were 0.76 J/m² too high on average, most of all on nitrides, SiC and diamond, and their differences were worse than predicting none (1.04 against 0.54 J/m²). The dipole is unchecked. Where two metals' barriers were calculated to differ by 0.65 eV or more, the measured difference was typically a third of that, so a ranking of metals is the calculation's, and may not hold in real contacts. The 25 electron barriers that were calculated at 0.6 eV or less, with 1.5 eV or more for holes, were 0.5 eV too low on average. About a fifth of the library was added after this comparison: most of its magnets, ordered alloys and semimetals, every crystal of over 24 atoms, and those with Pr, Nd or a noble gas. Eleven electron barriers with those metals, seven of them Cr's, were then 0.77 eV off, or 0.43 without Cr on BN, which was 2.2 eV too low. Three more were stopped unfinished.", "properties": {"electron barrier": {"bar": "missed, with an error in a change of substrate of 0.63 eV, against a bar of 0.40 and 1.31 for predicting no change", "least_change_taken_as_resolved": "0.65 eV"}, "hole barrier": {"bar": "missed, with an error in a change of substrate of 0.80 eV, against a bar of 0.40 and 1.71 for predicting no change", "least_change_taken_as_resolved": "0.8 eV"}}, "failed": {"a barrier's change between two metals on one substrate": "an error of 0.44 eV, against a bar of 0.40 and 0.38 for predicting no change", "work of separation": "an error in a change of 1.04 J/m², against a bar of 0.45 and 0.54 for predicting no change"}}, "warnings": ["Nothing tests how far the two crystals would react in time, or whether this interface could be grown. Other faces, endings or oxygen contents can give very different values."], "caution": "Some of these results are doubtful; see the notes after them.", "substrate": {"formula": "Si", "space_group": "Fd-3m", "lattice_lengths_A": [5.431, 5.431, 5.431], "face": "(100)", "cells_in_the_ending": 1, "outer_planes_before_relaxing": "Si, Si at 1.4 Å, Si at 2.7 Å", "hse06_gap_eV": 1.12, "r2scan_rvv10_gap_without_spin_orbit_coupling_eV": 0.72, "spin_orbit_coupling_included": false, "bare_ionisation_energy_eV": 5.25, "bare_electron_affinity_eV": 4.14}, "film": {"formula": "NbO", "space_group": "Pm-3m", "lattice_lengths_A": [4.208, 4.208, 4.208], "face": "(100)", "cells_in_the_ending": 1, "outer_planes_before_relaxing": "Nb₂O, NbO₂ at 2.1 Å", "on_the_relaxed_bare_face": "each element's outermost atom lies at a depth of 0.0 Å for O and 0.3 Å for Nb", "note": "The lattice lengths are the unstrained crystal's, and the bare levels the strained film's.", "bare_work_function_eV": 3.38}, "fit": "4 cells of NbO(100) on 5 of Si(100), with [001] along [01-3], in 73.7 Å² and 167 atoms; the film is strained by +2.0% and +2.0% in the plane and −0.7% along its normal", "values": {"electron_barrier_eV": 0.61, "hole_barrier_eV": 0.51, "work_of_separation_J_per_m2": 3.16, "shortest_distance_across_A": 2.51, "interface_dipole_eV": -1.36}, "standard_errors": {}, "definitions": {"electron_barrier_eV": "The substrate's conduction edge less the Fermi level.", "hole_barrier_eV": "The Fermi level less the substrate's valence edge.", "work_of_separation_J_per_m2": "The energy to part the interface into two relaxed slabs, with the film still strained.", "shortest_distance_across_A": "The shortest distance between an atom of the substrate and one of the film.", "interface_dipole_eV": "How far joining raises the film's levels against the substrate's, from where a common vacuum level puts them."}, "search": ["the learned potential PET-MAD, with D3's dispersion, relaxed 32 placings of 2 pairs of endings, and has a work of separation of 3.21 J/m² for this one", "Si ends, before relaxing and in one cell of its face, in Si, Si at 1.4 Å, Si at 2.7 Å", "NbO ends, before relaxing and in one cell of its face, in Nb₂O, NbO₂ at 2.1 Å", "the far face of Si, away from the interface, is capped with hydrogen, which the count of atoms includes"], "other_endings": [], "bonding": "shortest distance across 2.51 Å (Nb–Si, the film's atom first); contacts within 1.17 times their covalent radii and 0.7 Å of both atoms' shortest: Nb–Si 25.8 per nm² at 2.51–3.16 Å", "structure": {"cell_A": [[3.84, 7.681, 0.0], [-7.681, 3.84, 0.0], [0.0, 0.0, 50.4]], "symbols": "Si Si Si Si Si Si Si Si Si Si Si Si Si Si Si Si Si H H Si Si Si Si Si Si Si Si Si Si Si Si Si Si Si Si Si H H Si Si Si Si Si Si Si Si Si Si Si Si Si Si Si Si Si H H Si Si Si Si Si Si Si Si Si Si Si Si Si Si Si Si Si H H Si Si Si Si Si Si Si Si Si Si Si Si Si Si Si Si Si H H Nb O O Nb Nb O Nb O O Nb Nb O Nb O O Nb Nb O Nb O O Nb Nb O Nb O O Nb Nb O Nb O O Nb Nb O Nb O O Nb Nb O Nb O O Nb Nb O Nb O O Nb Nb O Nb O O Nb Nb O Nb O O Nb Nb O Nb O O Nb Nb O", "substrate_atoms": 95, "positions_from_the_learned_potential_A": [[-1.92, 6.06, 8.96], [-3.84, 5.74, 10.25], [-3.84, 3.82, 11.61], [-1.92, 3.84, 12.97], [-1.92, 5.76, 14.32], [-3.84, 5.76, 15.68], [-3.84, 3.84, 17.04], [-1.92, 3.84, 18.39], [-1.92, 5.76, 19.75], [-3.84, 5.76, 21.11], [-3.84, 3.84, 22.47], [-1.92, 3.84, 23.82], [-1.92, 5.76, 25.18], [-3.8, 5.83, 26.55], [-3.71, 3.74, 27.65], [-1.96, 3.68, 29.22], [-2.63, 5.73, 30.13], [-1.93, 7.53, 8.74], [-1.92, 5.5, 7.59], [-1.92, 9.9, 8.96], [-3.84, 9.58, 10.25], [-3.84, 7.66, 11.61], [-1.92, 7.68, 12.97], [-1.92, 9.6, 14.32], [-3.84, 9.6, 15.68], [-3.84, 7.68, 17.04], [-1.92, 7.68, 18.39], [-1.92, 9.6, 19.75], [-3.84, 9.6, 21.11], [-3.84, 7.68, 22.47], [-1.92, 7.68, 23.82], [-1.92, 9.6, 25.18], [-3.84, 9.6, 26.51], [-3.78, 7.79, 28.01], [-1.98, 7.94, 29.58], [-5.01, 3.37, 30.88], [-5.77, 3.69, 8.74], [-1.92, 9.34, 7.59], [-5.76, 6.06, 8.96], [-0.0, 1.9, 10.25], [-3.84, 11.5, 11.61], [-5.76, 3.84, 12.97], [-5.76, 5.76, 14.32], [0.0, 1.92, 15.68], [0.0, 0.0, 17.04], [-5.76, 3.84, 18.39], [-5.76, 5.76, 19.75], [0.0, 1.92, 21.11], [-7.68, 3.84, 22.47], [-5.76, 3.84, 23.82], [-5.76, 5.76, 25.18], [-0.02, 1.89, 26.55], [3.72, 7.62, 27.9], [-5.69, 3.95, 28.78], [-5.09, 5.8, 30.02], [-5.77, 7.53, 8.74], [-5.76, 5.5, 7.59], [1.92, 6.06, 8.96], [-0.0, 5.74, 10.25], [0.0, 3.82, 11.61], [1.92, 3.84, 12.97], [1.92, 5.76, 14.32], [0.0, 5.76, 15.68], [-0.0, 3.84, 17.04], [1.92, 3.84, 18.39], [1.92, 5.76, 19.75], [0.0, 5.76, 21.11], [0.0, 3.84, 22.47], [-5.76, 7.68, 23.82], [1.92, 5.76, 25.18], [-0.02, 5.8, 26.6], [-0.03, 3.82, 27.89], [1.87, 4.03, 29.24], [0.77, 5.47, 30.76], [1.91, 7.53, 8.74], [1.92, 5.5, 7.59], [-1.92, 2.22, 8.96], [-0.0, 9.58, 10.25], [0.0, 7.66, 11.61], [1.92, 7.68, 12.97], [-1.92, 1.92, 14.32], [-3.84, 1.92, 15.68], [-0.0, 7.68, 17.04], [1.92, 7.68, 18.39], [-1.92, 1.92, 19.75], [-3.84, 1.92, 21.11], [0.0, 7.68, 22.47], [1.92, 7.68, 23.82], [-1.92, 1.92, 25.18], [0.0, 9.46, 26.48], [-0.08, 7.71, 28.08], [1.88, 7.57, 29.43], [-1.32, 1.79, 30.7], [-1.93, 3.69, 8.74], [-1.92, 1.66, 7.59], [0.72, 5.4, 42.68], [-0.24, 3.48, 42.81], [-1.19, 6.36, 42.81], [-1.18, 6.34, 40.8], [-0.24, 3.48, 40.8], [-2.16, 4.43, 40.66], [0.71, 5.4, 38.56], [-0.24, 3.47, 38.63], [-1.21, 6.36, 38.63], [-1.31, 6.4, 36.53], [-0.3, 3.37, 36.54], [-2.17, 4.44, 36.52], [0.74, 5.45, 34.28], [-0.24, 3.5, 34.46], [-1.19, 6.38, 34.4], [-1.15, 6.3, 32.27], [-0.25, 3.56, 32.43], [-2.16, 4.39, 32.61], [-1.2, 1.56, 42.68], [1.68, 7.32, 42.81], [-3.11, 2.52, 42.81], [-3.1, 2.5, 40.8], [1.68, 7.32, 40.8], [-0.24, 8.27, 40.66], [-1.21, 1.56, 38.56], [1.68, 7.31, 38.63], [-3.13, 2.52, 38.63], [-3.02, 2.46, 36.54], [1.72, 7.42, 36.54], [-0.25, 8.27, 36.52], [-1.21, 1.53, 34.53], [1.68, 7.33, 34.4], [-3.17, 2.47, 34.46], [-3.2, 2.55, 32.42], [1.69, 7.29, 32.23], [-0.23, 8.26, 32.39], [-3.12, 7.32, 42.68], [-4.08, 5.4, 42.81], [-5.03, 8.28, 42.81], [-5.02, 8.26, 40.8], [-4.08, 5.4, 40.8], [-6.0, 6.35, 40.66], [-3.13, 7.32, 38.56], [-4.08, 5.39, 38.63], [-5.05, 8.28, 38.63], [-4.94, 8.23, 36.53], [-4.04, 5.5, 36.54], [-6.01, 6.36, 36.52], [-3.12, 7.31, 34.52], [-4.14, 5.39, 34.47], [-5.02, 8.34, 34.42], [-5.22, 8.3, 32.36], [-4.1, 5.33, 32.36], [-6.06, 6.4, 32.58], [-5.04, 3.48, 42.68], [-2.16, 9.24, 42.81], [-6.95, 4.44, 42.81], [-6.94, 4.42, 40.8], [-2.16, 9.24, 40.8], [-4.08, 10.2, 40.66], [-5.05, 3.48, 38.56], [-2.16, 9.23, 38.63], [-6.97, 4.44, 38.63], [-7.06, 4.48, 36.54], [-2.22, 9.13, 36.53], [-4.09, 10.2, 36.52], [-5.1, 3.45, 34.3], [-2.21, 9.24, 34.41], [-7.0, 4.4, 34.38], [-6.88, 4.45, 32.29], [-2.13, 9.25, 32.29], [-4.06, 10.16, 32.24]], "relaxed_positions_A": [[-1.92, 6.06, 8.96], [-3.84, 5.74, 10.25], [-3.84, 3.82, 11.61], [-1.92, 3.84, 12.97], [-1.92, 5.76, 14.32], [-3.84, 5.76, 15.68], [-3.84, 3.84, 17.04], [-1.92, 3.84, 18.39], [-1.92, 5.76, 19.75], [-3.84, 5.76, 21.11], [-3.84, 3.84, 22.47], [-1.92, 3.84, 23.82], [-1.92, 5.76, 25.18], [-3.81, 5.82, 26.57], [-3.75, 3.74, 27.69], [-1.96, 3.68, 29.22], [-2.61, 5.75, 30.09], [-1.93, 7.53, 8.74], [-1.92, 5.5, 7.59], [-1.92, 9.9, 8.96], [-3.84, 9.58, 10.25], [-3.84, 7.66, 11.61], [-1.92, 7.68, 12.97], [-1.92, 9.6, 14.32], [-3.84, 9.6, 15.68], [-3.84, 7.68, 17.04], [-1.92, 7.68, 18.39], [-1.92, 9.6, 19.75], [-3.84, 9.6, 21.11], [-3.84, 7.68, 22.47], [-1.92, 7.68, 23.82], [-1.92, 9.6, 25.18], [-3.84, 9.59, 26.52], [-3.76, 7.77, 28.03], [-1.94, 7.98, 29.62], [-5.13, 3.48, 30.99], [-5.77, 3.69, 8.74], [-1.92, 9.34, 7.59], [-5.76, 6.06, 8.96], [-0.0, 1.9, 10.25], [-3.84, 11.5, 11.61], [-5.76, 3.84, 12.97], [-5.76, 5.76, 14.32], [0.0, 1.92, 15.68], [0.0, 0.0, 17.04], [-5.76, 3.84, 18.39], [-5.76, 5.76, 19.75], [0.0, 1.92, 21.11], [-7.68, 3.84, 22.47], [-5.76, 3.84, 23.82], [-5.76, 5.76, 25.18], [-0.02, 1.89, 26.54], [3.72, 7.64, 27.89], [-5.72, 4.01, 28.85], [-5.05, 5.9, 30.04], [-5.77, 7.53, 8.74], [-5.76, 5.5, 7.59], [1.92, 6.06, 8.96], [-0.0, 5.74, 10.25], [0.0, 3.82, 11.61], [1.92, 3.84, 12.97], [1.92, 5.76, 14.32], [0.0, 5.76, 15.68], [0.0, 3.84, 17.04], [1.92, 3.84, 18.39], [1.92, 5.76, 19.75], [0.0, 5.76, 21.11], [0.0, 3.84, 22.47], [-5.76, 7.68, 23.82], [1.92, 5.76, 25.18], [-0.02, 5.8, 26.6], [-0.03, 3.83, 27.88], [1.86, 4.11, 29.25], [0.78, 5.56, 30.78], [1.91, 7.53, 8.74], [1.92, 5.5, 7.59], [-1.92, 2.22, 8.96], [-0.0, 9.58, 10.25], [0.0, 7.66, 11.61], [1.92, 7.68, 12.97], [-1.92, 1.92, 14.32], [-3.84, 1.92, 15.68], [0.0, 7.68, 17.04], [1.92, 7.68, 18.39], [-1.92, 1.92, 19.75], [-3.84, 1.92, 21.11], [0.0, 7.68, 22.47], [1.92, 7.68, 23.82], [-1.92, 1.92, 25.18], [0.0, 9.47, 26.49], [-0.08, 7.71, 28.07], [1.88, 7.57, 29.41], [-1.32, 1.77, 30.69], [-1.93, 3.69, 8.74], [-1.92, 1.66, 7.59], [0.66, 5.46, 42.62], [-0.3, 3.53, 42.75], [-1.26, 6.41, 42.75], [-1.24, 6.39, 40.74], [-0.3, 3.54, 40.74], [-2.22, 4.49, 40.59], [0.65, 5.45, 38.5], [-0.3, 3.52, 38.56], [-1.27, 6.41, 38.56], [-1.27, 6.41, 36.48], [-0.31, 3.52, 36.48], [-2.23, 4.49, 36.46], [0.67, 5.47, 34.42], [-0.31, 3.53, 34.43], [-1.25, 6.41, 34.37], [-1.23, 6.42, 32.22], [-0.31, 3.57, 32.39], [-2.18, 4.43, 32.63], [-1.26, 1.61, 42.62], [1.62, 7.37, 42.75], [-3.18, 2.57, 42.75], [-3.16, 2.55, 40.74], [1.62, 7.38, 40.74], [-0.3, 8.33, 40.59], [-1.27, 1.61, 38.5], [1.62, 7.36, 38.56], [-3.19, 2.57, 38.56], [-3.18, 2.57, 36.5], [1.6, 7.37, 36.49], [-0.31, 8.33, 36.46], [-1.27, 1.59, 34.45], [1.65, 7.36, 34.38], [-3.21, 2.54, 34.42], [-3.17, 2.56, 32.39], [1.69, 7.43, 32.2], [-0.28, 8.32, 32.5], [-3.18, 7.38, 42.62], [-4.14, 5.45, 42.75], [-5.1, 8.33, 42.75], [-5.08, 8.31, 40.74], [-4.14, 5.46, 40.74], [-6.06, 6.41, 40.59], [-3.19, 7.37, 38.5], [-4.14, 5.44, 38.56], [-5.11, 8.33, 38.56], [-5.09, 8.33, 36.48], [-4.16, 5.46, 36.49], [-6.07, 6.41, 36.46], [-3.17, 7.34, 34.43], [-4.17, 5.44, 34.44], [-5.08, 8.35, 34.39], [-5.19, 8.28, 32.33], [-4.08, 5.43, 32.35], [-6.13, 6.43, 32.63], [-5.1, 3.53, 42.62], [-2.22, 9.29, 42.75], [-7.02, 4.49, 42.75], [-7.0, 4.47, 40.74], [-2.22, 9.3, 40.74], [-4.14, 10.25, 40.59], [-5.11, 3.53, 38.5], [-2.22, 9.28, 38.56], [-7.03, 4.49, 38.56], [-7.01, 4.48, 36.49], [-2.23, 9.29, 36.48], [-4.15, 10.25, 36.46], [-5.15, 3.51, 34.38], [-2.23, 9.27, 34.38], [-7.05, 4.46, 34.38], [-7.09, 4.54, 32.31], [-2.21, 9.22, 32.28], [-4.12, 10.17, 32.35]], "largest_force_eV_per_A": 0.072}, "notes_on_the_results": {"known_limit": "Against measurements of liquid metals on crystals with a gap, this method's works of separation did worse than predicting no change. They are those of ideal, clean faces, and can be many times the measured ones, above all on diamond, SiC and nitrides. Our DFT code often warns that a k-mesh, which is shifted off Γ, lacks the crystal's symmetry. For 107 bulk crystals with that warning, the HSE06 gaps were within 0.1 eV of VASP's. Its effect on the slabs is untested. ", "warnings": ["The joined cell has rearranged, moving an atom of Si in Si by 1.7 Å, and another search could end elsewhere."]}, "run_times": ["structure search with the learned potential PET-MAD and D3 (167 atoms): 296 s on 16 vCPUs (AMD EPYC).", "r²SCAN+rVV10 potentials and edges of a bulk crystal in our DFT code (2 atoms): 5 s on 16 vCPUs (Intel Xeon).", "HSE06 band edges of a bulk crystal in our DFT code (2 atoms): 6 s on 16 vCPUs (Intel Xeon).", "r²SCAN+rVV10 relaxation of a slab in our DFT code, 4 runs (72 to 167 atoms): 72 to 578 s each on 16 vCPUs (AMD EPYC, Intel Xeon).", "r²SCAN+rVV10 single point of a slab in our DFT code, 3 runs (72 to 167 atoms): 45 to 415 s each on 16 vCPUs (AMD EPYC, Intel Xeon)."]}